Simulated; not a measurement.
{"subject": "The ideal tensile strength of the (101)[010] symmetric tilt boundary of MoSi2 (C11b)", "series": ["Tensile strength of grain boundaries in MoSi2 (C11b): symmetric tilt about [010]", "Tensile strength of grain boundaries in MoSi2 (C11b): twins by 180° about the boundary's normal", "Tensile strength of the (101)[010] symmetric tilt boundary in C11b crystals"], "method": "Plane-wave PAW DFT in VASP 6.6.1 (our patched build, which its runs name), at 0 K, without vibrations or spin–orbit coupling. A periodic bicrystal is stretched along its boundaries' normal, with its width held at the bulk's and no shear strain, and its atoms are relaxed at each step. The strength is the highest normal stress on that path. r²SCAN, PBEsol and RPBE each have a path of their own, on their own lattice and with their own random shaking. The cell is too small for a crack or a dislocation to start locally, so this is an ideal strength, far above a real one. The cell has 30 sites, is 3.2 Å across at its narrowest, and has two equivalent boundaries about 15 Å apart. Their starting form was proposed by a search on potentials, relaxed by DFT in our DFT code, and scaled to VASP's lattice. Strains count from that clean cell's height. The steps are of 3% strain, until the stress has fallen by a fifth, or for three steps after its highest. A bicrystal goes on past such a fall while it has slid more than it has opened, and for up to six steps after its highest while its stress is rising again. Two more, of 1.5% and 0.75%, then start from the highest point so far, and from any earlier peak that it fell a fifth from. Each step's start is shaken by 0.02 Å, and relaxed without symmetry, by an optimiser of ours, to 0.008 eV/Å, or until its stress is 30% under the highest. So a stress that is marked as not fully relaxed shows only where we stopped, and might have fallen to nothing. No test for saddles follows, and the highest point usually lies slightly past an instability. The perfect crystal is stretched along the same direction, but unshaken and in its smallest cell, so no slip or longer wave can lower its strength. The datasets are Mo_sv and Si, the cutoff is 450 eV, and the Gaussian smearing is 0.15 eV. The bicrystal's mesh is 10×7×1. Stresses are corrected for the basis's own (Pulay) stress, which was found from the bulk's energies, and is +0.1 GPa in r²SCAN. The k-points that are listed for the lattice's runs are counted before the crystal's symmetry reduced them. The paths have no spin. r²SCAN's highest point is also solved from a start with parallel moments on its transition metals, though a rough first run in PBEsol can remove weak ones.", "known_errors": "In our tests, other shaking and a finer k-mesh changed 15 strengths of six boundaries by a median 2%, but one by over 10% (Cu with Bi), and moved Cu's stresses before the peak by up to 9% of its strength, and Al's by about 5%. Merely rerunning an Ir boundary that rearranges changed its strength by up to 12%. Doubling the cell's narrow side lowered the strength of Mo's Σ5 (310) by 11%, and made the Σ3 (111) of Mo and W give way sooner too, but didn't change that of NiAl's Σ5 (310). A second code, our DFT code, with the unstretched cell's height and shear relaxed, gave seven r²SCAN strengths from 5% lower to 0.5% higher. ", "lab_check": "Ideal strengths of grain boundaries have no lab check, as real ones fail from flaws at far lower stresses.", "the_perfect_crystal": {"strain_percent_and_stress_GPa": {"r²SCAN": [[0.0, 0.0], [3.0, 12.2], [6.0, 22.2], [9.0, 30.0], [12.0, 35.9], [15.0, 40.0], [18.0, 42.5], [21.0, 43.6], [22.5, 43.7], [23.25, 43.6], [24.0, 43.5], [27.0, 42.8], [30.0, 42.0]], "PBEsol": [[0.0, 0.4], [3.0, 12.4], [6.0, 22.1], [9.0, 29.7], [12.0, 35.4], [15.0, 39.2], [18.0, 41.6], [21.0, 42.6], [22.5, 42.7], [23.25, 42.6], [24.0, 42.5], [27.0, 41.9], [30.0, 40.9]], "RPBE": [[0.0, 0.2], [3.0, 11.2], [6.0, 20.1], [9.0, 27.0], [12.0, 32.1], [15.0, 35.5], [18.0, 37.6], [21.0, 38.4], [22.5, 38.4], [23.25, 38.4], [24.0, 38.3], [27.0, 37.7], [30.0, 36.9]]}, "strength_GPa": {"r²SCAN": 43.7, "PBEsol": 42.7, "RPBE": 38.4}, "r²SCAN_at_the_highest_stress": {"mean_sideways_stress_GPa": 13.1, "shear_stress_on_the_plane_GPa": 0.9}}, "the_boundary": {"strain_percent_and_stress_GPa": {"r²SCAN": [[0.0, 0.1], [3.0, 12.3], [6.0, 22.4], [9.0, 30.3], [12.0, 36.2], [15.0, 40.1], [16.5, 41.0], [17.25, 26.7, "not fully relaxed"], [18.0, 28.0, "not fully relaxed"]], "PBEsol": [[0.0, 0.4], [3.0, 12.3], [6.0, 22.1], [9.0, 29.7], [12.0, 35.3], [15.0, 38.6], [15.75, 39.0], [16.5, 25.0, "not fully relaxed"], [18.0, 25.8, "not fully relaxed"]], "RPBE": [[0.0, 0.3], [3.0, 11.3], [6.0, 20.2], [9.0, 27.2], [12.0, 32.1], [15.0, 34.9], [15.75, 35.1], [16.5, 23.8, "not fully relaxed"], [18.0, 23.9, "not fully relaxed"]]}, "strength_GPa": {"r²SCAN": 41.0, "PBEsol": 39.0, "RPBE": 35.1}, "r²SCAN_at_the_highest_stress": {"mean_sideways_stress_GPa": 10.5, "shear_stress_on_the_plane_GPa": 0.0}, "r²SCAN_structures": {"most_stretched_bond": {"atoms": "Si–Si", "length_A": {"at_0_percent": 3.1, "at_the_highest_stress": 3.67}, "its_nearer_atom_from_a_boundary_A": 1.1}, "roomiest_hole": {"at_0_percent": {"radius_to_the_nearest_nucleus_A": 2.1, "that_atom's_first_distance_from_a_boundary_A": 1}, "at_the_highest_stress": {"radius_to_the_nearest_nucleus_A": 2.2, "that_atom's_first_distance_from_a_boundary_A": 1}, "at_18_percent_not_fully_relaxed": {"radius_to_the_nearest_nucleus_A": 2.5, "that_atom's_first_distance_from_a_boundary_A": 2}}, "largest_sideways_slip_between_neighbours_A": {"at_the_highest_stress": 0.1, "at_18_percent_not_fully_relaxed": 0.7}}}, "result": {"strength_GPa": {"r²SCAN": 41.0, "PBEsol": 39.0, "RPBE": 35.1}, "change_from_the_perfect_crystal_percent": {"r²SCAN": -6.0, "PBEsol": -8.7, "RPBE": -8.7}, "agreement": "The methods span 15% of the highest strength. In r²SCAN, PBEsol and RPBE it's within 10% of the perfect crystal, which is too close to tell."}, "structure": {"about": "The bicrystal at its highest stress, relaxed in r²SCAN, in Cartesian Å. Its boundaries began near 0.5 and 0.0 of its height.", "cell": [[3.204, 0.0, 0.0], [-1.602, 4.227, 0.0], [0.0, 0.0, 34.714]], "atoms": ["Mo 0.00 3.14 0.01", "Si 1.60 1.33 1.27", "Si 1.60 3.68 2.27", "Mo 0.00 1.87 3.54", "Si 1.60 0.07 4.71", "Si 1.60 2.43 5.77", "Mo 0.00 0.63 6.96", "Si 0.00 3.06 8.15", "Si 1.60 1.18 9.22", "Mo 1.60 3.61 10.42", "Si 0.00 1.81 11.61", "Si 0.00 4.16 12.67", "Mo 1.60 2.37 13.85", "Si 0.00 0.55 15.09", "Si 0.00 2.91 16.09", "Mo 1.60 1.09 17.35", "Si 0.00 2.91 18.61", "Si 0.00 0.55 19.61", "Mo 1.60 2.37 20.86", "Si 0.00 4.16 22.04", "Si 0.00 1.80 23.10", "Mo 1.60 3.60 24.29", "Si 1.60 1.17 25.48", "Si 0.00 3.05 26.55", "Mo 0.00 0.63 27.74", "Si 1.60 2.42 28.94", "Si 1.60 0.06 29.99", "Mo 0.00 1.86 31.16", "Si 1.60 3.68 32.44", "Si 1.60 1.32 33.44"]}, "run_times": ["r²SCAN stresses of the perfect crystal, for its lattice, in VASP (3 atoms): 3,271 s on 16 vCPUs (AMD EPYC).", "PBEsol stresses of the perfect crystal, for its lattice, in VASP (3 atoms): 610 s on 16 vCPUs (Intel Xeon).", "RPBE stresses of the perfect crystal, for its lattice, in VASP (3 atoms): 1,074 s on 16 vCPUs (AMD EPYC).", "r²SCAN relaxation in VASP, 9 runs (30 atoms): 459 to 2,009 s each on 32 vCPUs (AMD EPYC, Intel Xeon).", "r²SCAN single point from other starting moments in VASP (30 atoms): 355 s on 32 vCPUs (Intel Xeon).", "PBEsol relaxation in VASP, 9 runs (30 atoms): 286 to 2,130 s each on 32 vCPUs (AMD EPYC).", "RPBE relaxation in VASP, 9 runs (30 atoms): 241 to 958 s each on 32 vCPUs (AMD EPYC, Intel Xeon).", "r²SCAN relaxation in VASP, 13 runs (3 atoms): 119 to 300 s each on 16 vCPUs (AMD EPYC, Intel Xeon).", "r²SCAN single point from other starting moments in VASP (3 atoms): 233 s on 16 vCPUs (AMD EPYC).", "PBEsol relaxation in VASP, 13 runs (3 atoms): 44 to 127 s each on 16 vCPUs (AMD EPYC, Intel Xeon).", "RPBE relaxation in VASP, 13 runs (3 atoms): 49 to 111 s each on 16 vCPUs (AMD EPYC, Intel Xeon)."]}